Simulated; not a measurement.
{"series": "Adsorption of SF4 on bare oxides", "what_changes": "the oxide", "about": "These values are gathered from the members' own records, and the series may have further members that aren't given here. A pair of members is compared in the methods that have both. The methods disagree on it if two put it in opposite orders, each by more than any stated margin, and it's otherwise too close to tell if one is within that margin. Signs are counted likewise. A percentage is null where the mean size is within the margin. Agreement between methods doesn't show that they're right.", "quantities": [{"quantity": "adsorption energy, in eV", "methods_and_checks": ["Plane-wave PAW DFT, with one adsorbate in a periodic slab's cell. A learned potential proposed the poses, r²SCAN+rVV10 relaxed the best, and the other functionals took its lowest structure, which they relaxed again on metals and left as it was elsewhere, so another form may be lower in them. Each value is for the lowest structure found in which the adsorbate stays whole, counted from the clean slab and the free adsorbate, and is negative for binding. A member that reacted in every start, or in effect in its lowest structure, is missing. Reactions weren't searched for and no barrier was calculated, so a member with no remark on a lower product may be only metastable too. Members can also differ in their cell, as each one's coverage shows, and unlike surfaces in their slab's thickness and in how fully they're ended."], "members": [{"member": "bare α-Al₂O₃(0001)", "note": "0.7 per nm²; F bonded to the surface's Al at 1.78 Å, with 1 S–F bond much stretched; the search also met a lower product of a reaction, at -2.05 eV in r²SCAN+rVV10; its class is unchecked against measurements; its own record has a doubt", "r²SCAN+rVV10": -1.98, "rev-vdW-DF2": -1.84, "RPBE-D3": -1.6, "HSE06-D3": -1.66, "ωB97M-V": -1.68}, {"member": "bare anatase TiO₂(101)", "note": "0.9 per nm²; F bonded to the surface's Ti at 2.17 Å; the search also met a lower product of a reaction, at -1.17 eV in r²SCAN+rVV10; its class is unchecked against measurements", "r²SCAN+rVV10": -0.7, "rev-vdW-DF2": -0.53, "RPBE-D3": -0.35, "HSE06-D3": -0.61, "ωB97M-V": -0.67}, {"member": "bare monoclinic ZrO₂(-111)", "note": "0.8 per nm²; F bonded to the surface's Zr at 2.19 Å; the search also met a lower product of a reaction, at -3.04 eV in r²SCAN+rVV10; its class is unchecked against measurements", "r²SCAN+rVV10": -0.93, "rev-vdW-DF2": -0.78, "RPBE-D3": -0.45, "HSE06-D3": -0.76, "ωB97M-V": -0.82}, {"member": "bare monoclinic HfO₂(-111)", "note": "0.8 per nm²; F bonded to the surface's Hf at 2.16 Å; the search also met a lower product of a reaction, at -3.08 eV in r²SCAN+rVV10; its class is unchecked against measurements", "r²SCAN+rVV10": -0.99, "rev-vdW-DF2": -0.81, "RPBE-D3": -0.53, "HSE06-D3": -0.8, "ωB97M-V": -0.91}], "agreement": {"margin": 0.05, "all methods": {"on_each_member's_sign": {"agree": 4, "disagree": 0}, "on_each_pair's_order": {"agree": 5, "disagree": 0, "too_close_to_tell": 1}}, "rev-vdW-DF2 against r²SCAN+rVV10": {"on_each_member's_sign": {"agree": 4, "disagree": 0}, "on_each_pair's_order": {"agree": 5, "disagree": 0, "too_close_to_tell": 1}, "mean_difference": 0.16, "mean_absolute_difference_as_percent_of_the_mean_size": 13.9, "mean_absolute_difference_in_changes_between_members_as_percent_of_their_mean_size": 3.6}, "RPBE-D3 against r²SCAN+rVV10": {"on_each_member's_sign": {"agree": 4, "disagree": 0}, "on_each_pair's_order": {"agree": 6, "disagree": 0}, "mean_difference": 0.417, "mean_absolute_difference_as_percent_of_the_mean_size": 36.3, "mean_absolute_difference_in_changes_between_members_as_percent_of_their_mean_size": 12.1}, "HSE06-D3 against r²SCAN+rVV10": {"on_each_member's_sign": {"agree": 4, "disagree": 0}, "on_each_pair's_order": {"agree": 5, "disagree": 0, "too_close_to_tell": 1}, "mean_difference": 0.193, "mean_absolute_difference_as_percent_of_the_mean_size": 16.7, "mean_absolute_difference_in_changes_between_members_as_percent_of_their_mean_size": 18.2}, "ωB97M-V against r²SCAN+rVV10": {"on_each_member's_sign": {"agree": 4, "disagree": 0}, "on_each_pair's_order": {"agree": 6, "disagree": 0}, "mean_difference": 0.13, "mean_absolute_difference_as_percent_of_the_mean_size": 11.3, "mean_absolute_difference_in_changes_between_members_as_percent_of_their_mean_size": 21.5}}}]}